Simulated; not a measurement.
{"reaction": "Ta(CH3)3Cl2 + SiH2 → Ta(SiH2CH3)(CH3)2Cl2", "what": "Insertion in the gas: SiH2 inserts into the Ta–CH3 bond.", "about": "One reaction of two uncharged molecules in the gas. The first is a precursor for atomic layer or chemical vapour deposition, a fragment of one or the product of its earlier exchanges, and the other a co-reactant, etchant, by-product or radical that it may meet. Such reactions run where doses overlap, and are only analogues of those on a surface. The reaction was listed by rule, so the same pair may react faster in another way, and its molecules may never have been made. Each is taken as a monomer, though some, such as BH3 and many of Al's, dimerise. Formulas show which atoms are joined, and no multiple bonds.", "method": {"program": "PySCF 2.15.1, in Gaussian basis sets with density fitting. Elements beyond Kr have scalar-relativistic core potentials, and lighter ones no relativity.", "search": "The learned potential OrbMol-v2 searched each molecule's shapes, conformers and spins. It sought the path from random guesses with the bonds half made, and by drawing the free molecules together, and followed each saddle down on both sides. Isomers of one complex are taken to interconvert freely.", "structures": "The lowest few forms of each molecule and the lowest path's saddles were relaxed in ωB97X-D3(BJ), in def2-TZVP with def2-SVP on C and H. So were that path's intermediates, and the reactants' complex and the deepest one where the potential binds them by over 34 kJ/mol, in one whole spin. That functional also gave the harmonic vibrations (by finite differences), the dipoles, the Mayer bond orders and the Hirshfeld charges, whose free atoms are spherical, spin-restricted Hartree–Fock ones.", "energies": "Single points on those structures in def2-TZVPD, with no counterpoise correction. ωB97M-V is the main method, and each molecule has the spin that is lowest in it. Open shells are unrestricted, and so is a singlet saddle, pair's complex or molecule with a partly filled d shell, where ωB97X-D3(BJ) finds that lower. Those states were tested for stability only in that functional, from which the others start. The d⁰ molecules of Cr, Ru and Os were tested too, unless a doubt says otherwise, but are taken as open shells only where all four functionals prefer that by 8 kJ/mol or more, since exact exchange favours it. Other singlet molecules are restricted and untested. r²SCAN has no exact exchange, and usually puts barriers too low. Spin–orbit coupling is left out, but for the levels of free O, OH and halogen atoms, which are from separate first-order PBE0 runs in our DFT code.", "CCSD(T)": "On restricted Hartree–Fock orbitals with a frozen core, in def2-TZVPP, plus MP2's change on going to def2-QZVPP. It isn't extrapolated to a complete basis. Transition metals' outer s and p shells, and the d shells of Ga to Br and In to I, are correlated in these valence bases with no counterpoise correction, which overbinds their saddles and complexes (by up to 26 kJ/mol, or 39%, in a few tests in MP2).", "thermal_terms": "Ideal gases at 1 bar, of rigid rotors with unscaled harmonic vibrations, each in one conformer. The entropy of modes under about 100 cm⁻¹ is damped by Grimme's formula. All the methods share these terms.", "rates": "Transition-state theory from the free reactants over each saddle, with Eckart's tunnelling. That is in series with their meeting, as hard spheres 5 Å across, and with the products' parting, by detailed balance with such a meeting (or for a single product, with its falling apart at kT/h). They're forward rates, in the limit of high pressure, with any complex in a steady state. An error of 10 kJ/mol changes one eightfold at 300 °C. The shared entropies' error can be tenfold too, and isn't in the spread."}, "known_errors": ["Against measurements on small molecules, ωB97M-V missed three of our five marks. Its reaction enthalpies are off by 7 kJ/mol on average (8%) in 27 cases with no transition metal, which passed, and by 20 (24%) in 14 with one, which missed. Its 16 rates of abstraction are off threefold on average, which passed. Its 12 other rates are off twentyfold, and their changes between like cases by 106%, which missed. The worst are its only two of transition metals: Ti(NMe2)4 with NH3 is ten million times too slow, for no known reason, and Fe(CO)4 with H2, which changes spin, 20,000 times too fast. Its 20 activation energies are off by 7 kJ/mol (42%), which missed. In that order CCSD(T), which lacks that Ti case, is off by 6%, 16%, elevenfold, eightfold and 21%. Four more cases have no calculated rate. Nearly all the rates are of silanes and germanes, and none is of Mo, W, Ru, Rh or Ir, nor of an exchange between centres, a silylation, an addition to an oxo or a transfer of O.", "In 47 random cases with a rate, most of them small, a separate search from other random starts gave one over ten times higher in 1 (2%), by 300,000 times, and over ten times lower in 2.", "DFT refines only the potential's lowest saddle for a stage, unless that fails. "], "molecules": {"Ta(CH3)3Cl2": {"spin": "singlet", "reacting_bonds": ["Ta–C 2.14 Å, order 1.10"], "charges_e": ["Ta +0.68"], "dipole_D": 0.05, "symmetry_number": 6}, "SiH2": {"spin": "singlet", "dipole_D": 0.27, "symmetry_number": 2}, "Ta(SiH2CH3)(CH3)2Cl2": {"spin": "singlet", "reacting_bonds": ["Ta–Si 2.62 Å, order 0.99", "Si–C 1.88 Å, order 1.11"], "charges_e": ["Ta +0.57", "Si +0.15"], "dipole_D": 1.54, "symmetry_number": 1}}, "the_parted_bond_in_the_product": "Ta–C 3.88 Å, order 0.00", "reaction_enthalpy_at_298_K_kJ_mol": {"ωB97M-V": -221.8, "PW6B95-D3(BJ)": -236.8, "PBE0-D3(BJ)": -248.6, "r²SCAN-D4": -249.3, "CCSD(T)": -224.1, "range": "27.5 kJ/mol, 12% of their mean size", "signs": "agree"}, "of_which_zero_point_kJ_mol": 17.9, "reaction_entropy_at_298_K_J_mol_K": -148.6, "ωB97M-V_reaction_free_energy_at_1_bar_kJ_mol": {"100 °C": -166.3, "200 °C": -151.4, "300 °C": -136.6, "400 °C": -121.9}, "paths": [{"whole_spin": "singlet", "tries": 128, "path": "The lowest found. A lower one may exist.", "stages": [{"imaginary_mode_cm-1": "81i", "enthalpy_over_the_free_reactants_at_298_K_kJ_mol": {"ωB97M-V": 10.9, "PW6B95-D3(BJ)": 7.1, "PBE0-D3(BJ)": 5.3, "r²SCAN-D4": 8.2, "CCSD(T)": 15.1, "range": "9.8 kJ/mol, 105% of their mean size", "signs": "agree"}, "of_which_zero_point_kJ_mol": 9.4, "entropy_at_298_K_J_mol_K": -150.7, "parting": ["Ta–C 2.20 Å, order 0.97"], "forming": ["Ta–Si 4.08 Å, order 0.04", "Si–C 2.84 Å, order 0.13"], "charge_on_the_first_reactants_atoms_e": 0.09, "structure_Å": "Ta 0.00 0.00 0.00; C 0.44 -1.02 1.84; H -0.50 -1.52 2.14; H 1.22 -1.79 1.73; H 0.73 -0.32 2.63; C -1.90 -0.14 -0.95; H -2.61 -0.64 -0.26; H -2.28 0.87 -1.15; H -1.87 -0.71 -1.89; C 0.33 -2.03 -0.78; H -0.02 -2.87 -0.15; H 1.43 -2.17 -0.74; H 0.02 -2.18 -1.82; Cl -0.92 1.67 1.34; Cl 1.66 0.99 -1.19; Si -1.98 -3.56 -0.15; H -1.15 -4.82 -0.36; H -2.18 -3.35 -1.64"}]}], "rates": {"°C": [100, 200, 300, 400], "log10_rate_constant_cm3_per_molecule_and_s": {"ωB97M-V": [-15.8, -15.2, -14.8, -14.5], "PW6B95-D3(BJ)": [-15.2, -14.8, -14.4, -14.2], "PBE0-D3(BJ)": [-15.0, -14.6, -14.3, -14.0], "r²SCAN-D4": [-15.4, -14.9, -14.6, -14.3], "CCSD(T)": [-16.4, -15.7, -15.2, -14.8], "range": [1.4, 1.1, 0.9, 0.8]}, "ωB97M-V_log10_chance_per_collision": [-6.4, -5.9, -5.5, -5.2], "ωB97M-V_limited_at_300_°C_by": "a saddle", "ωB97M-V_tunnelling_factor_at_the_highest_saddle": [1.0, 1.0, 1.0, 1.0]}, "doubts": ["A single product has to lose its energy in collisions, so at a reactor's low pressure the rate can be far lower, or the product may fall apart in another way.", "Some of these results are doubtful; see the notes after them."], "notes_on_the_results": {"doubts": ["DFT didn't confirm the potential's lowest saddle for a stage of the singlet path, so the one given is from its next, which was up to 39 kJ/mol higher."]}, "run_times": ["search over shapes, conformers and spins, with the learned potential OrbMol-v2, 3 runs (3 to 18 atoms): 13 to 59 s each on 4 vCPUs (AMD EPYC, Intel Xeon).", "ωB97X-D3(BJ) relaxations and vibrations, and single points in four functionals, in PySCF, 2 runs (15 to 18 atoms): 556 to 1,536 s each on 8 vCPUs (AMD EPYC).", "ωB97X-D3(BJ) relaxations and vibrations, and single points in four functionals, in PySCF (3 atoms): 13 s on 4 vCPUs (AMD EPYC).", "search for a reaction's path, with the learned potential OrbMol-v2, 2 runs (18 atoms): 497 to 645 s each on 16 vCPUs (AMD EPYC).", "ωB97X-D3(BJ) saddle search and vibrations, and single points in four functionals, in PySCF (18 atoms): 2,070 s on 8 vCPUs (AMD EPYC).", "ωB97X-D3(BJ) relaxation of a complex, in PySCF (18 atoms): 654 s on 8 vCPUs (Intel Xeon).", "CCSD(T) in a triple-zeta basis, and MP2 in that and a quadruple-zeta one, in PySCF, 2 runs (18 atoms): 3,456 to 4,948 s each on 32 vCPUs (AMD EPYC).", "CCSD(T) in a triple-zeta basis, and MP2 in that and a quadruple-zeta one, in PySCF (15 atoms): 2,307 s on 16 vCPUs (AMD EPYC).", "CCSD(T) in a triple-zeta basis, and MP2 in that and a quadruple-zeta one, in PySCF (3 atoms): 7 s on 4 vCPUs (AMD EPYC)."]}